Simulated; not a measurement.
{"series": "Interstitials at the 1/2⟨111⟩ 71° mixed dislocation in Mo", "what_changes": "the defect", "about": "These values are gathered from the members' own records, and the series may have further members that aren't given here. A pair of members is compared in the methods that have both. The methods disagree on it if two put it in opposite orders, each by more than any stated margin, and it's otherwise too close to tell if one is within that margin. Signs are counted likewise. A percentage is null where the mean size is within the margin. Agreement between methods doesn't show that they're right.", "quantities": [{"quantity": "the binding energy at the best place found, in eV (positive for attraction)", "methods_and_checks": ["Plane-wave PAW DFT, on periodic arrays of dislocations 1 to 4 nm apart. PBEsol relaxed the structures, or RPBE those of Fe, Co and Ni, and the other methods are single points. This kind of calculation narrowly missed its check against measurements. r²SCAN gave 9 of 13 bindings within a factor of 1.5 (median error 18%), while H in Al, N in Fe, O in Ta and Ag in Al were 36 to 70% too weak. Differences between like cases had 13 of 16 signs right, but a median error of 53%, where 50% was allowed. That covers only the hosts Al, Fe, Ni, Cu, Ag, Ta and W."], "members": [{"member": "H", "PBEsol": 0.72, "r²SCAN": 0.71, "RPBE": 0.66}, {"member": "He", "PBEsol": 2.18, "r²SCAN": 2.2, "RPBE": 2.21}, {"member": "B", "PBEsol": 2.37, "r²SCAN": 2.27, "RPBE": 2.13}, {"member": "C", "PBEsol": 1.62, "r²SCAN": 1.5, "RPBE": 1.39}, {"member": "N", "PBEsol": 1.51, "r²SCAN": 1.55, "RPBE": 1.45}, {"member": "O", "PBEsol": 2.21, "r²SCAN": 2.22, "RPBE": 2.11}, {"member": "F", "PBEsol": 2.95, "r²SCAN": 3.03, "RPBE": 2.89}, {"member": "S", "PBEsol": 4.75, "r²SCAN": 4.81, "RPBE": 4.45}, {"member": "Cl", "PBEsol": 4.84, "r²SCAN": 5.0, "RPBE": 4.61}, {"member": "Mo", "note": "Its record lists doubts.", "PBEsol": 6.85, "r²SCAN": 6.92, "RPBE": 6.52}], "agreement": {"margin": 0.03, "all methods": {"on_each_member's_sign": {"agree": 10, "disagree": 0}, "on_each_pair's_order": {"agree": 41, "disagree": 2, "too_close_to_tell": 2}}, "r²SCAN against PBEsol": {"on_each_member's_sign": {"agree": 10, "disagree": 0}, "on_each_pair's_order": {"agree": 43, "disagree": 1, "too_close_to_tell": 1}, "mean_difference": 0.021, "mean_absolute_difference_as_percent_of_the_mean_size": 2.2, "mean_absolute_difference_in_changes_between_members_as_percent_of_their_mean_size": 4.5}, "RPBE against PBEsol": {"on_each_member's_sign": {"agree": 10, "disagree": 0}, "on_each_pair's_order": {"agree": 41, "disagree": 2, "too_close_to_tell": 2}, "mean_difference": -0.158, "mean_absolute_difference_as_percent_of_the_mean_size": 5.5, "mean_absolute_difference_in_changes_between_members_as_percent_of_their_mean_size": 6.7}}}]}